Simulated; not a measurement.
{"material": "Fdd2 PtF₄(010) on P2₁/c ZrO₂(110)", "family": "junctions of semiconductors and insulators", "design": {"substrate": "ZrO2", "film": "PtF4", "fit": 1}, "method": "One abrupt interface between two stoichiometric slabs in vacuum, at 0 K, with the film strained to the substrate. Indices are on the axes of each space group's standard setting. Each crystal was relaxed beforehand in r²SCAN+rVV10 in VASP. The learned potential PET-MAD ranked its faces and endings, and with D3 chose the arrangement, and but for magnetic metals and some other magnets set the film's thinning and inner displacements and each slab's far face, which DFT holds as they are. r²SCAN+rVV10 in our DFT code (PAW, 480 eV, dipole correction) relaxed up to 6 Å on each side of the interface, and the same atoms of each slab alone, for up to three pairs of endings. The values are those of the pair with the highest work of separation less the cost of its two cuts, which is the potential's less what the bare slabs gain in DFT. That pair's bare film is then compared, by its shape, with a table, made once beforehand, of the substrates that this library's calculations relaxed for the same cut of its face. Here the most like of them lies clearly above the lowest in a cell that tiles this one, of those with no more paired anions. So the film is also started from that lowest slab, strained to fit, and relaxed and run in the same way as the search's. It ends 0.38 J/m² lower, so the work of separation, the film's bare levels and the dipole are that film's. The field that carries the film's band edges to the interface in the joined cell is still fitted with the search's own film. Band edges are those of the unstrained bulk crystals in HSE06, plus any spin–orbit shift, lined up by the atoms' potentials in each slab's middle, and followed to the interface along any field there. The spin–orbit shifts of ZrO₂ and PtF₄ are from r²SCAN in VASP.", "check_against_measurements": {"summary": "The valence offsets were compared with published measurements on 103 pairs, whatever face was measured, and the conduction offsets on 40, many of them derived from measured gaps. They were 0.91 and 0.93 eV off (root mean square). Half of the valence offsets were within 0.38 eV, but 19 missed by over 1 eV, and the worst by 3.9 eV. Sorted afterwards, those with a face that is said to be made neutral by a partly filled plane, or with a warning of a field, did no better than predicting no change, and those with a gap of over 6 eV were about 1.2 eV off. The work and the dipole are unchecked. About a fifth of the library was added after this comparison: most of its magnets, ordered alloys and semimetals, every crystal of over 24 atoms, and those with Pr, Nd or a noble gas.", "properties": {"valence offset": {"bar": "missed, with a mean error in a change of 0.92 eV, against a bar of 0.35 and 1.76 for predicting no change", "least_change_taken_as_resolved": "0.95 eV"}, "conduction offset": {"bar": "missed, with a mean error in a change of 0.70 eV, against a bar of 0.35 and 1.42 for predicting no change", "least_change_taken_as_resolved": "0.95 eV"}}}, "warnings": ["Nothing tests how far the two crystals would react in time, or whether this interface could be grown. Other faces, endings or oxygen contents can give very different values."], "caution": "Some of these results are doubtful; see the notes after them.", "substrate": {"formula": "ZrO2", "space_group": "P2_1/c", "lattice_lengths_A": [5.141, 5.22, 5.318], "face": "(110)", "cells_in_the_ending": 1, "outer_planes_before_relaxing": "ZrO₃, Zr at 0.5 Å, O at 0.8 Å, O at 1.5 Å", "on_the_relaxed_bare_face": "each element's outermost atom lies at a depth of 0.0 Å for O and 0.4 Å for Zr", "hse06_gap_eV": 5.2, "r2scan_rvv10_gap_without_spin_orbit_coupling_eV": 4.13, "spin_orbit_coupling_included": true, "bare_ionisation_energy_eV": 6.92, "bare_electron_affinity_eV": 1.72}, "film": {"formula": "PtF4", "space_group": "Fdd2", "lattice_lengths_A": [9.236, 9.595, 5.534], "face": "(010)", "cells_in_the_ending": 1, "outer_planes_before_relaxing": "F, F at 0.8 Å, Pt at 1.6 Å, F₂ at 2.4 Å (the cut goes through a plane of F₂, and leaves it partly filled, with F)", "on_the_relaxed_bare_face": "each element's outermost atom lies at a depth of 0.0 Å for F and 1.4 Å for Pt", "note": "The lattice lengths are the unstrained crystal's, and the bare levels the strained film's.", "hse06_gap_eV": 3.3, "r2scan_rvv10_gap_without_spin_orbit_coupling_eV": 1.82, "spin_orbit_coupling_included": true, "bare_ionisation_energy_eV": 11.7, "bare_electron_affinity_eV": 8.41}, "fit": "3 cells of PtF₄(010) on 2 of ZrO₂(110), with [101] along [001], in 77.4 Å² and 240 atoms; the film is strained by +3.1% and −2.0% in the plane and +0.7% along its normal", "values": {"valence_offset_eV": -1.04, "conduction_offset_eV": -2.95, "work_of_separation_J_per_m2": 1.05, "shortest_distance_across_A": 2.04, "interface_dipole_eV": 3.74, "alignment": "staggered (type II), with the lower conduction edge in PtF₄ and the higher valence edge in ZrO₂"}, "standard_errors": {}, "definitions": {"valence_offset_eV": "The film's valence edge less the substrate's.", "conduction_offset_eV": "The film's conduction edge less the substrate's.", "work_of_separation_J_per_m2": "The energy to part the interface into two relaxed slabs, with the film still strained.", "shortest_distance_across_A": "The shortest distance between an atom of the substrate and one of the film.", "interface_dipole_eV": "How far joining raises the film's levels against the substrate's, from where a common vacuum level puts them."}, "search": ["the learned potential PET-MAD, with D3's dispersion, relaxed 32 placings, and has a work of separation of 1.64 J/m² for this one, against its own bare slabs", "ZrO₂ ends, before relaxing and in one cell of its face, in ZrO₃, Zr at 0.5 Å, O at 0.8 Å, O at 1.5 Å", "PtF₄ ends, before relaxing and in one cell of its face, in F, F at 0.8 Å, Pt at 1.6 Å, F₂ at 2.4 Å (the cut goes through a plane of F₂, and leaves it partly filled, with F)"], "other_endings": [], "bonding": "shortest distance across 2.04 Å (Pt–O, the film's atom first); contacts within 1.17 times their covalent radii and 0.7 Å of both atoms' shortest: Pt–O 2.6 per nm² at 2.04–2.06 Å, F–Zr 6.5 per nm² at 2.16–2.42 Å", "structure": {"cell_A": [[5.318, 0.0, 0.0], [-1.661, 14.559, 0.0], [0.0, 0.0, 51.2]], "symbols": "O O O Zr Zr O O Zr Zr O O O O O O Zr Zr O O Zr Zr O O O O O O Zr Zr O O Zr Zr O O O O O O Zr Zr O O Zr Zr O O O O O O Zr Zr O O Zr Zr O O O O O O Zr Zr O O Zr Zr O O O O O O Zr Zr O O Zr Zr O O O O O O Zr Zr O O Zr Zr O O O O O O Zr Zr O O Zr Zr O O O O O O Zr Zr O O Zr Zr O O O F F Pt F F F F Pt F F F F Pt F F F F Pt F F F F Pt F F F F Pt F F F F Pt F F F F Pt F F F F Pt F F F F Pt F F F F Pt F F F F Pt F F F F Pt F F F F Pt F F F F Pt F F F F Pt F F F F Pt F F F F Pt F F F F Pt F F F F Pt F F F F Pt F F F F Pt F F F F Pt F F F F Pt F F", "substrate_atoms": 120, "positions_from_the_learned_potential_A": [[2.78, 4.17, 6.86], [0.26, 4.27, 6.92], [3.08, 7.17, 6.99], [1.43, 2.59, 7.24], [1.54, 5.93, 7.36], [1.3, 0.49, 7.2], [-0.24, 2.27, 8.36], [4.1, 4.09, 8.49], [4.94, 0.22, 8.64], [2.44, 2.71, 8.89], [0.06, 5.82, 8.95], [2.69, 5.72, 9.07], [3.74, 0.65, 10.42], [1.09, 0.74, 10.5], [4.1, 3.64, 10.59], [1.44, 6.25, 10.73], [2.37, 2.4, 10.93], [1.44, 4.22, 11.17], [-0.31, 5.97, 11.9], [4.96, 0.51, 12.21], [-0.3, 3.96, 12.4], [2.35, 6.59, 12.51], [0.93, 2.19, 12.62], [3.59, 2.24, 12.67], [3.73, 4.42, 14.06], [1.07, 4.47, 14.12], [4.96, 0.07, 14.23], [2.3, 2.69, 14.33], [2.35, 6.15, 14.52], [2.3, 0.69, 14.83], [0.53, 2.43, 15.54], [-0.36, 4.26, 15.85], [0.53, 0.43, 16.04], [3.18, 3.06, 16.15], [0.93, 5.93, 16.26], [3.59, 5.98, 16.31], [4.56, 0.88, 17.7], [1.9, 0.94, 17.76], [-0.36, 3.81, 17.86], [2.3, 6.44, 17.97], [3.19, 2.61, 18.16], [2.3, 4.44, 18.47], [0.51, 6.2, 19.13], [0.46, 0.71, 19.49], [0.54, 4.17, 19.65], [3.14, 6.85, 19.82], [1.74, 2.39, 19.8], [4.42, 2.46, 19.91], [4.61, 4.79, 21.23], [1.97, 4.65, 21.3], [0.4, 0.36, 21.5], [3.16, 2.87, 21.6], [3.17, 6.34, 21.9], [3.03, 0.82, 21.98], [1.41, 2.62, 22.73], [0.52, 4.4, 22.91], [1.38, 0.55, 23.27], [4.22, 3.24, 23.14], [1.67, 6.15, 23.32], [4.49, 6.16, 23.78], [1.95, 11.45, 6.86], [-0.57, 11.55, 6.92], [2.25, 14.45, 6.99], [0.6, 9.86, 7.24], [0.71, 13.21, 7.36], [0.47, 7.77, 7.2], [-1.07, 9.55, 8.36], [3.27, 11.36, 8.49], [4.11, 7.5, 8.64], [1.6, 9.99, 8.89], [-0.77, 13.1, 8.95], [1.86, 13.0, 9.07], [2.91, 7.93, 10.42], [0.26, 8.02, 10.5], [3.27, 10.92, 10.59], [0.61, 13.53, 10.73], [1.54, 9.68, 10.93], [0.61, 11.5, 11.17], [-1.14, 13.25, 11.9], [4.13, 7.79, 12.21], [-1.14, 11.24, 12.4], [1.52, 13.87, 12.51], [0.1, 9.46, 12.62], [2.76, 9.52, 12.67], [2.9, 11.7, 14.06], [0.24, 11.75, 14.12], [4.13, 7.35, 14.23], [1.47, 9.97, 14.33], [1.52, 13.43, 14.52], [1.47, 7.97, 14.83], [-0.31, 9.71, 15.54], [-1.19, 11.53, 15.85], [-0.3, 7.71, 16.04], [2.35, 10.33, 16.15], [0.1, 13.21, 16.26], [2.76, 13.26, 16.31], [3.73, 8.16, 17.7], [1.07, 8.22, 17.76], [-1.19, 11.09, 17.86], [1.47, 13.72, 17.97], [2.35, 9.89, 18.16], [1.47, 11.72, 18.47], [-0.29, 13.44, 19.18], [-0.4, 7.99, 19.53], [-0.29, 11.43, 19.69], [2.39, 14.02, 19.76], [0.92, 9.66, 19.92], [3.56, 9.75, 19.95], [3.74, 11.84, 21.4], [1.07, 11.92, 21.37], [-0.43, 7.61, 21.59], [2.28, 10.2, 21.75], [2.37, 13.64, 21.88], [2.27, 8.23, 22.15], [0.55, 9.97, 22.99], [-0.39, 11.84, 23.08], [0.53, 7.86, 23.34], [3.18, 10.69, 23.68], [0.9, 13.37, 23.4], [3.68, 13.51, 23.5], [1.75, 2.97, 44.34], [4.52, 2.99, 43.65], [1.48, 13.01, 42.75], [1.06, 1.57, 42.11], [3.21, 13.56, 41.85], [0.51, 13.53, 41.07], [3.71, 1.42, 41.16], [-1.19, 12.78, 40.29], [1.84, 2.49, 39.52], [0.33, 0.06, 39.44], [4.46, 2.47, 38.72], [3.04, 0.09, 38.69], [4.64, 0.63, 37.87], [3.28, 13.55, 37.01], [1.04, 1.32, 37.03], [3.71, 1.31, 36.27], [0.6, 13.56, 36.28], [1.98, 0.65, 35.44], [0.35, 0.16, 34.62], [1.84, 2.5, 34.62], [2.99, 0.06, 33.85], [4.51, 2.57, 33.85], [1.48, 12.77, 33.03], [1.11, 1.42, 32.18], [3.2, 13.45, 32.2], [0.56, 13.44, 31.44], [3.76, 1.43, 31.45], [-1.18, 12.78, 30.61], [1.9, 2.47, 29.8], [0.26, 0.06, 29.89], [4.53, 2.48, 29.12], [1.23, 14.55, 28.95], [4.56, 0.63, 28.36], [3.1, 13.57, 27.42], [1.0, 1.37, 27.89], [3.73, 1.6, 26.91], [0.19, 14.37, 25.66], [1.9, 1.66, 26.19], [0.3, 1.58, 25.07], [2.89, 1.7, 24.55], [-0.57, 7.82, 44.34], [2.19, 7.84, 43.65], [0.81, 3.3, 42.75], [4.05, 6.42, 42.11], [2.55, 3.85, 41.85], [-0.15, 3.82, 41.07], [1.39, 6.27, 41.16], [3.46, 3.08, 40.29], [-0.48, 7.34, 39.52], [3.32, 4.92, 39.44], [2.14, 7.33, 38.72], [0.71, 4.94, 38.69], [2.31, 5.49, 37.87], [2.61, 3.84, 37.01], [4.03, 6.17, 37.03], [1.39, 6.17, 36.27], [-0.07, 3.85, 36.28], [-0.35, 5.5, 35.44], [3.34, 5.02, 34.62], [-0.49, 7.35, 34.62], [0.66, 4.92, 33.85], [2.18, 7.42, 33.85], [0.81, 3.06, 33.03], [4.11, 6.27, 32.18], [2.54, 3.74, 32.2], [-0.11, 3.74, 31.44], [1.43, 6.28, 31.45], [3.47, 3.07, 30.61], [-0.45, 7.4, 29.77], [3.17, 4.83, 29.52], [2.09, 7.21, 29.02], [0.59, 4.81, 29.28], [1.89, 5.41, 28.07], [1.79, 3.59, 27.16], [3.12, 6.36, 26.7], [0.63, 6.22, 26.67], [4.38, 4.22, 27.27], [4.41, 5.3, 25.7], [2.92, 4.39, 24.99], [0.49, 4.15, 25.02], [2.42, 12.67, 44.34], [-0.13, 12.7, 43.65], [3.8, 8.16, 42.75], [1.72, 11.27, 42.11], [0.22, 8.7, 41.85], [2.84, 8.68, 41.07], [-0.94, 11.13, 41.16], [1.14, 7.93, 40.29], [2.51, 12.2, 39.52], [1.0, 9.77, 39.44], [-0.19, 12.18, 38.72], [3.7, 9.8, 38.69], [-0.02, 10.34, 37.87], [0.28, 8.7, 37.01], [1.71, 11.02, 37.03], [-0.94, 11.02, 36.27], [2.93, 8.71, 36.28], [2.64, 10.35, 35.44], [1.01, 9.87, 34.62], [2.5, 12.2, 34.62], [3.65, 9.77, 33.85], [-0.15, 12.28, 33.85], [3.81, 7.91, 33.03], [1.78, 11.12, 32.18], [0.21, 8.6, 32.2], [2.88, 8.59, 31.44], [-0.9, 11.13, 31.45], [1.15, 7.93, 30.61], [2.52, 12.26, 29.8], [1.16, 9.77, 29.59], [-0.11, 12.26, 28.98], [4.01, 10.02, 29.14], [0.14, 10.43, 28.03], [0.28, 8.74, 27.21], [1.64, 10.96, 26.47], [-0.94, 11.05, 26.38], [2.94, 8.89, 27.23], [3.02, 9.82, 25.57], [1.74, 8.5, 24.99], [-0.96, 8.59, 24.82]], "relaxed_positions_A": [[2.78, 4.17, 6.86], [0.26, 4.27, 6.92], [3.08, 7.17, 6.99], [1.43, 2.59, 7.24], [1.54, 5.93, 7.36], [1.3, 0.49, 7.2], [-0.24, 2.27, 8.36], [4.1, 4.09, 8.49], [4.94, 0.22, 8.64], [2.44, 2.71, 8.89], [0.06, 5.82, 8.95], [2.69, 5.72, 9.07], [3.74, 0.65, 10.42], [1.09, 0.74, 10.5], [4.1, 3.64, 10.59], [1.44, 6.25, 10.73], [2.37, 2.4, 10.93], [1.44, 4.22, 11.17], [-0.31, 5.97, 11.9], [4.96, 0.51, 12.21], [-0.3, 3.96, 12.4], [2.35, 6.59, 12.51], [0.93, 2.19, 12.62], [3.59, 2.24, 12.67], [3.73, 4.42, 14.06], [1.07, 4.47, 14.12], [4.96, 0.07, 14.23], [2.3, 2.69, 14.33], [2.35, 6.15, 14.52], [2.3, 0.69, 14.83], [0.53, 2.43, 15.54], [-0.36, 4.26, 15.85], [0.53, 0.43, 16.04], [3.18, 3.06, 16.15], [0.93, 5.93, 16.26], [3.59, 5.98, 16.31], [4.56, 0.88, 17.7], [1.9, 0.94, 17.76], [-0.36, 3.81, 17.86], [2.3, 6.44, 17.97], [3.19, 2.61, 18.16], [2.3, 4.44, 18.47], [0.53, 6.19, 19.2], [0.47, 0.71, 19.44], [0.55, 4.15, 19.65], [3.16, 6.8, 19.84], [1.74, 2.39, 19.84], [4.43, 2.46, 19.89], [4.62, 4.72, 21.34], [1.98, 4.56, 21.36], [0.27, 0.48, 21.46], [3.27, 2.82, 21.63], [3.2, 6.31, 21.89], [2.9, 0.77, 21.76], [1.83, 2.67, 23.17], [0.6, 4.33, 22.98], [1.35, 0.56, 23.11], [4.64, 2.77, 23.0], [1.76, 6.12, 23.37], [4.58, 6.05, 23.8], [1.95, 11.45, 6.86], [-0.57, 11.55, 6.92], [2.25, 14.45, 6.99], [0.6, 9.86, 7.24], [0.71, 13.21, 7.36], [0.47, 7.77, 7.2], [-1.07, 9.55, 8.36], [3.27, 11.36, 8.49], [4.11, 7.5, 8.64], [1.6, 9.99, 8.89], [-0.77, 13.1, 8.95], [1.86, 13.0, 9.07], [2.91, 7.93, 10.42], [0.26, 8.02, 10.5], [3.27, 10.92, 10.59], [0.61, 13.53, 10.73], [1.54, 9.68, 10.93], [0.61, 11.5, 11.17], [-1.14, 13.25, 11.9], [4.13, 7.79, 12.21], [-1.14, 11.24, 12.4], [1.52, 13.87, 12.51], [0.1, 9.46, 12.62], [2.76, 9.52, 12.67], [2.9, 11.7, 14.06], [0.24, 11.75, 14.12], [4.13, 7.35, 14.23], [1.47, 9.97, 14.33], [1.52, 13.43, 14.52], [1.47, 7.97, 14.83], [-0.31, 9.71, 15.54], [-1.19, 11.53, 15.85], [-0.3, 7.71, 16.04], [2.35, 10.33, 16.15], [0.1, 13.21, 16.26], [2.76, 13.26, 16.31], [3.73, 8.16, 17.7], [1.07, 8.22, 17.76], [-1.19, 11.09, 17.86], [1.47, 13.72, 17.97], [2.35, 9.89, 18.16], [1.47, 11.72, 18.47], [-0.25, 13.45, 19.24], [-0.39, 7.98, 19.52], [-0.29, 11.43, 19.66], [2.44, 13.96, 19.73], [0.92, 9.64, 19.94], [3.57, 9.72, 19.96], [3.72, 11.83, 21.37], [1.05, 11.9, 21.36], [-0.4, 7.57, 21.62], [2.27, 10.17, 21.7], [2.33, 13.62, 21.83], [2.29, 8.2, 22.15], [0.57, 9.95, 22.99], [-0.39, 11.82, 23.03], [0.59, 7.84, 23.33], [3.2, 10.67, 23.65], [0.85, 13.39, 23.38], [3.66, 13.5, 23.42], [1.91, 3.4, 44.23], [4.67, 3.43, 43.54], [1.63, 13.45, 42.65], [1.21, 2.0, 42.01], [3.36, 13.99, 41.75], [0.66, 13.97, 40.97], [3.87, 1.86, 41.06], [-1.04, 13.22, 40.19], [2.0, 2.93, 39.42], [0.49, 0.5, 39.34], [4.62, 2.91, 38.61], [3.19, 0.53, 38.58], [4.79, 1.07, 37.76], [3.43, 13.99, 36.91], [1.19, 1.75, 36.93], [3.87, 1.75, 36.16], [0.75, 14.0, 36.18], [2.13, 1.08, 35.33], [0.5, 0.6, 34.52], [1.99, 2.93, 34.51], [3.14, 0.5, 33.75], [4.66, 3.01, 33.75], [1.63, 13.2, 32.93], [1.27, 1.85, 32.07], [3.36, 13.89, 32.1], [0.71, 13.88, 31.33], [3.91, 1.86, 31.35], [-1.03, 13.21, 30.5], [2.04, 2.93, 29.7], [0.56, 0.5, 29.77], [4.79, 2.91, 29.09], [1.6, 15.1, 28.93], [4.91, 1.12, 28.22], [3.46, 14.04, 27.32], [1.32, 1.91, 27.6], [4.08, 2.03, 26.7], [0.79, 14.35, 26.51], [2.34, 1.57, 25.95], [0.67, 1.08, 25.14], [3.32, 1.03, 24.42], [-0.42, 8.26, 44.23], [2.35, 8.28, 43.54], [0.96, 3.74, 42.65], [4.2, 6.86, 42.01], [2.7, 4.29, 41.75], [-0.0, 4.26, 40.97], [1.54, 6.71, 41.06], [3.62, 3.51, 40.19], [-0.33, 7.78, 39.42], [3.48, 5.35, 39.34], [2.29, 7.76, 38.61], [0.86, 5.38, 38.58], [2.46, 5.92, 37.76], [2.76, 4.28, 36.91], [4.19, 6.61, 36.93], [1.54, 6.6, 36.16], [0.09, 4.29, 36.18], [-0.2, 5.93, 35.33], [3.49, 5.45, 34.52], [-0.33, 7.79, 34.51], [0.81, 5.35, 33.75], [2.33, 7.86, 33.75], [0.97, 3.49, 32.93], [4.26, 6.71, 32.07], [2.69, 4.18, 32.1], [0.04, 4.17, 31.33], [1.58, 6.72, 31.35], [3.63, 3.51, 30.5], [-0.31, 7.87, 29.67], [3.24, 5.31, 29.5], [2.25, 7.66, 28.96], [0.68, 5.4, 29.33], [1.96, 5.87, 28.06], [1.84, 4.18, 27.27], [3.18, 6.52, 26.53], [0.65, 6.48, 26.64], [4.45, 4.5, 27.43], [4.5, 5.32, 25.73], [3.17, 4.13, 25.03], [0.52, 4.05, 25.12], [2.57, 13.11, 44.23], [0.02, 13.13, 43.54], [3.96, 8.59, 42.65], [1.88, 11.71, 42.01], [0.37, 9.14, 41.75], [2.99, 9.11, 40.97], [-0.79, 11.56, 41.06], [1.29, 8.36, 40.19], [2.66, 12.63, 39.42], [1.15, 10.21, 39.34], [-0.04, 12.61, 38.61], [3.86, 10.23, 38.58], [0.14, 10.77, 37.76], [0.44, 9.13, 36.91], [1.86, 11.46, 36.93], [-0.79, 11.45, 36.16], [3.08, 9.14, 36.18], [2.8, 10.79, 35.33], [1.16, 10.3, 34.52], [2.66, 12.64, 34.51], [3.8, 10.21, 33.75], [0.01, 12.71, 33.75], [3.96, 8.35, 32.93], [1.93, 11.56, 32.07], [0.36, 9.03, 32.1], [3.04, 9.03, 31.33], [-0.74, 11.57, 31.35], [1.3, 8.36, 30.5], [2.68, 12.71, 29.69], [1.26, 10.19, 29.5], [0.03, 12.62, 28.88], [4.07, 10.44, 29.05], [0.21, 10.73, 27.92], [0.34, 9.02, 27.18], [1.72, 11.1, 26.41], [-0.88, 11.2, 26.26], [3.03, 9.07, 27.24], [3.08, 9.89, 25.53], [1.8, 8.56, 24.99], [-0.95, 8.6, 24.82]], "largest_force_eV_per_A": 0.271}, "notes_on_the_results": {"warnings": ["Alone, the slab of PtF₄ has states deep in its gap, as a face that isn't fully reconstructed does. Its bare levels, the dipole and the work may therefore be far from a real surface's, and so may the line-up where the crystals hardly bond.", "The joined cell has rearranged, moving an atom of F in PtF₄ by 1.9 Å, and another search could end elsewhere.", "Alone, the slab of PtF₄ has rearranged, moving an atom of F by 1.9 Å. Its bare levels are that slab's, and the work is measured against it.", "Relaxation hadn't settled in the joined cell (0.27 eV/Å).", "The joined cell is the search's own, and wasn't started again from the lower bare film, so it may not be the lowest. A lower one would have a higher work, and could have another line-up and dipole.", "The comparison with measurements had each search's own bare slabs and joined cell, so it doesn't test a work that is found this way."]}, "run_times": ["structure search with the learned potential PET-MAD and D3 (240 atoms): 1,190 s on 16 vCPUs (AMD EPYC).", "r²SCAN+rVV10 potentials and edges of a bulk crystal in our DFT code, 2 runs (10 to 12 atoms): 6 to 12 s each on 16 vCPUs (AMD EPYC).", "HSE06 band edges of a bulk crystal in our DFT code, 2 runs (10 to 12 atoms): 7 to 19 s each on 16 vCPUs (AMD EPYC).", "r²SCAN+rVV10 relaxation of a slab in our DFT code, 5 runs (120 to 240 atoms): 100 to 4,056 s each on 16 vCPUs (AMD EPYC, Intel Xeon).", "r²SCAN+rVV10 single point of a slab in our DFT code, 3 runs (120 to 240 atoms): 29 to 503 s each on 16 vCPUs (AMD EPYC).", "r²SCAN+rVV10 relaxation of the film that starts from the table's slab in our DFT code (120 atoms): 213 s on 16 vCPUs (Intel Xeon).", "r²SCAN+rVV10 single point of the film that starts from the table's slab in our DFT code (120 atoms): 117 s on 16 vCPUs (Intel Xeon).", "HSE06 band edges of ZrO₂, at listed points and over the zone, in our DFT code (12 atoms): 13 s on 16 vCPUs (AMD EPYC).", "HSE06 band edges of PtF₄, at listed points and over the zone, in our DFT code (10 atoms): 30 s on 16 vCPUs (Intel Xeon)."]}